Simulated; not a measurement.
{"material": "P2₁3 CoSi(110) on Fm-3m SrO(100)", "family": "metals on semiconductors and insulators", "design": {"substrate": "SrO", "film": "CoSi", "fit": 1}, "method": "One abrupt interface between two stoichiometric slabs in vacuum, at 0 K, with the film strained to the substrate. Indices are on the axes of each space group's standard setting. Each crystal was relaxed beforehand in r²SCAN+rVV10 in VASP. The learned potential PET-MAD ranked its faces and endings, and with D3 chose the arrangement, and but for magnetic metals and some other magnets set the film's thinning and inner displacements and each slab's far face, which DFT holds as they are. r²SCAN+rVV10 in our DFT code (PAW, 480 eV, dipole correction) relaxed up to 6 Å on each side of the interface, and the same atoms of each slab alone, for up to three pairs of endings. The values are those of the pair with the highest work of separation less the cost of its two cuts, which is the potential's less what the bare slabs gain in DFT. Band edges are those of the unstrained bulk crystals in HSE06, plus any spin–orbit shift from r²SCAN in VASP, lined up by the atoms' potentials in each slab's middle, and followed to the interface along any field there.", "check_against_measurements": {"summary": "The barriers were compared with published measurements on 249 pairs, whatever face was measured and with a pair's two barriers related by its measured gap, and were 0.45 eV off for electrons and 0.53 for holes (root mean square), with the largest misses on wide gaps. Their differences between two substrates under one metal beat predicting none, though for electrons only narrowly without the gaps of over 5 eV, but those between two metals on one substrate didn't: they were 0.44 eV off against 0.38, though 70% of those measured at 0.2 eV or more had the right sign. The works were compared with those of 62 pairs, mostly from liquid drops on ceramics or glass and then raised by 28% (the median by which the solid metals' calculated surface energies exceed their liquids' measured surface tensions), and were 0.76 J/m² too high on average, most of all on nitrides, SiC and diamond, and their differences were worse than predicting none (1.04 against 0.54 J/m²). The dipole is unchecked. Where two metals' barriers were calculated to differ by 0.65 eV or more, the measured difference was typically a third of that, so a ranking of metals is the calculation's, and may not hold in real contacts. The 25 electron barriers that were calculated at 0.6 eV or less, with 1.5 eV or more for holes, were 0.5 eV too low on average. About a fifth of the library was added after this comparison: most of its magnets, ordered alloys and semimetals, every crystal of over 24 atoms, and those with Pr, Nd or a noble gas. Eleven electron barriers with those metals, seven of them Cr's, were then 0.77 eV off, or 0.43 without Cr on BN, which was 2.2 eV too low. Three more were stopped unfinished.", "properties": {"electron barrier": {"bar": "missed, with an error in a change of substrate of 0.63 eV, against a bar of 0.40 and 1.31 for predicting no change", "least_change_taken_as_resolved": "0.65 eV"}, "hole barrier": {"bar": "missed, with an error in a change of substrate of 0.80 eV, against a bar of 0.40 and 1.71 for predicting no change", "least_change_taken_as_resolved": "0.8 eV"}}, "failed": {"a barrier's change between two metals on one substrate": "an error of 0.44 eV, against a bar of 0.40 and 0.38 for predicting no change", "work of separation": "an error in a change of 1.04 J/m², against a bar of 0.45 and 0.54 for predicting no change"}}, "known_limit": "Against measurements of liquid metals on crystals with a gap, this method's works of separation did worse than predicting no change. They are those of ideal, clean faces, and can be many times the measured ones, above all on diamond, SiC and nitrides. Our DFT code often warns that a k-mesh, which is shifted off Γ, lacks the crystal's symmetry. For 107 bulk crystals with that warning, the HSE06 gaps were within 0.1 eV of VASP's. Its effect on the slabs is untested.", "warnings": ["Nothing tests how far the two crystals would react in time, or whether this interface could be grown. Other faces, endings or oxygen contents can give very different values."], "substrate": {"formula": "SrO", "space_group": "Fm-3m", "lattice_lengths_A": [5.149, 5.149, 5.149], "face": "(100)", "cells_in_the_ending": 1, "outer_planes_before_relaxing": "SrO, SrO at 2.6 Å", "on_the_relaxed_bare_face": "each element's outermost atom lies at a depth of 0.0 Å for Sr and 0.1 Å for O", "hse06_gap_eV": 4.77, "r2scan_rvv10_gap_without_spin_orbit_coupling_eV": 3.75, "spin_orbit_coupling_included": true, "bare_ionisation_energy_eV": 4.81, "bare_electron_affinity_eV": 0.04}, "film": {"formula": "CoSi", "space_group": "P2_13", "lattice_lengths_A": [4.376, 4.376, 4.376], "face": "(110)", "cells_in_the_ending": 1, "outer_planes_before_relaxing": "Si, CoSi at 0.6 Å, Co₂ at 1.4 Å, CoSi at 2.1 Å", "on_the_relaxed_bare_face": "each element's outermost atom lies at a depth of 0.0 Å for Si and 0.6 Å for Co", "note": "The lattice lengths are the unstrained crystal's, and the bare levels the strained film's.", "bare_work_function_eV": 5.06}, "fit": "3 cells of CoSi(110) on 6 of SrO(100), with [1-11] along [011], in 79.5 Å² and 180 atoms; the film is strained by +1.9% and −3.9% in the plane and +0.9% along its normal", "values": {"electron_barrier_eV": 1.86, "hole_barrier_eV": 2.91, "work_of_separation_J_per_m2": 1.08, "shortest_distance_across_A": 1.72, "interface_dipole_eV": 3.16}, "standard_errors": {}, "definitions": {"electron_barrier_eV": "The substrate's conduction edge less the Fermi level.", "hole_barrier_eV": "The Fermi level less the substrate's valence edge.", "work_of_separation_J_per_m2": "The energy to part the interface into two relaxed slabs, with the film still strained.", "shortest_distance_across_A": "The shortest distance between an atom of the substrate and one of the film.", "interface_dipole_eV": "How far joining raises the film's levels against the substrate's, from where a common vacuum level puts them."}, "search": ["the learned potential PET-MAD, with D3's dispersion, relaxed 32 placings, and has a work of separation of 1.17 J/m² for this one", "SrO ends, before relaxing and in one cell of its face, in SrO, SrO at 2.6 Å", "CoSi ends, before relaxing and in one cell of its face, in Si, CoSi at 0.6 Å, Co₂ at 1.4 Å, CoSi at 2.1 Å", "CoSi is chiral, and the search may have laid it in either hand"], "other_endings": [], "bonding": "shortest distance across 1.72 Å (Si–O, the film's atom first); contacts within 1.17 times their covalent radii and 0.7 Å of both atoms' shortest: Si–O 2.5 per nm² at 1.72–1.73 Å, Co–Sr 6.3 per nm² at 3.09–3.71 Å, Si–Sr 7.5 per nm² at 3.15–3.55 Å", "structure": {"cell_A": [[7.282, 0.0, 0.0], [0.0, 10.922, 0.0], [0.0, 0.0, 43.2]], "symbols": "Sr O Sr O Sr O Sr O Sr O Sr O Sr O Sr O Sr O Sr O Sr O Sr O Sr O Sr O Sr O Sr O Sr O Sr O Sr O Sr O Sr O Sr O Sr O Sr O Sr O Sr O Sr O Sr O Sr O Sr O Sr O Sr O Sr O Sr O Sr O Sr O Sr O Sr O Sr O Sr O Sr O Sr O Si Co Si Co Co Co Si Si Si Co Si Co Co Co Si Si Si Co Si Co Co Co Si Si Si Co Si Co Co Co Si Si Si Co Si Co Co Co Si Si Si Co Si Co Co Co Si Si Si Co Si Co Co Co Si Si Si Co Si Co Co Co Si Si Si Co Si Co Co Co Si Si Si Co Si Co Co Co Si Si Si Co Si Co Co Co Si Si Si Co Si Co Co Co Si Si", "substrate_atoms": 84, "positions_from_the_learned_potential_A": [[7.28, 0.0, 6.68], [1.82, 1.82, 6.75], [1.82, 1.82, 9.23], [7.28, 0.0, 9.23], [0.0, 0.0, 11.81], [1.82, 1.82, 11.81], [1.82, 1.82, 14.39], [0.0, 0.0, 14.39], [0.0, 0.0, 16.96], [1.82, 1.82, 16.96], [1.82, 1.82, 19.46], [0.06, 0.04, 19.55], [7.25, 10.88, 22.23], [1.9, 1.83, 22.73], [7.28, 3.64, 6.68], [1.82, 5.46, 6.75], [1.82, 5.46, 9.23], [7.28, 3.64, 9.23], [-0.0, 3.64, 11.81], [1.82, 5.46, 11.81], [1.82, 5.46, 14.39], [-0.0, 3.64, 14.39], [-0.0, 3.64, 16.96], [1.82, 5.46, 16.96], [1.83, 5.48, 19.58], [0.01, 3.66, 19.62], [0.02, 3.66, 22.29], [1.78, 5.44, 21.96], [7.28, 7.28, 6.68], [1.82, 9.1, 6.75], [1.82, 9.1, 9.23], [7.28, 7.28, 9.23], [-0.0, 7.28, 11.81], [1.82, 9.1, 11.81], [1.82, 9.1, 14.39], [-0.0, 7.28, 14.39], [-0.0, 7.28, 16.96], [1.82, 9.1, 16.96], [1.83, 9.1, 19.53], [7.22, 7.23, 19.54], [0.02, 7.33, 22.1], [1.83, 9.09, 21.89], [3.64, 0.0, 6.68], [5.46, 1.82, 6.75], [5.46, 1.82, 9.23], [3.64, 0.0, 9.23], [3.64, -0.0, 11.81], [5.46, 1.82, 11.81], [5.46, 1.82, 14.39], [3.64, -0.0, 14.39], [3.64, -0.0, 16.96], [5.46, 1.82, 16.96], [5.49, 1.82, 19.55], [3.6, 0.06, 19.55], [3.75, 10.86, 22.11], [5.53, 1.84, 21.92], [3.64, 3.64, 6.68], [5.46, 5.46, 6.75], [5.46, 5.46, 9.23], [3.64, 3.64, 9.23], [3.64, 3.64, 11.81], [5.46, 5.46, 11.81], [5.46, 5.46, 14.39], [3.64, 3.64, 14.39], [3.64, 3.64, 16.96], [5.46, 5.46, 16.96], [5.44, 5.46, 19.47], [3.64, 3.63, 19.59], [3.63, 3.61, 22.18], [5.3, 5.37, 22.74], [3.64, 7.28, 6.68], [5.46, 9.1, 6.75], [5.46, 9.1, 9.23], [3.64, 7.28, 9.23], [3.64, 7.28, 11.81], [5.46, 9.1, 11.81], [5.46, 9.1, 14.39], [3.64, 7.28, 14.39], [3.64, 7.28, 16.96], [5.46, 9.1, 16.96], [5.45, 9.08, 19.53], [3.69, 7.24, 19.53], [3.52, 7.41, 22.44], [5.45, 9.1, 21.93], [7.06, 0.91, 36.52], [2.97, 6.71, 35.93], [2.2, 8.85, 35.96], [3.01, 10.92, 35.31], [0.54, 10.13, 35.12], [4.0, 8.64, 34.37], [1.38, 1.35, 34.61], [2.25, 7.15, 33.84], [2.23, 9.93, 33.49], [0.54, 8.52, 32.88], [7.11, 10.69, 32.92], [0.54, 1.88, 32.25], [2.97, 8.29, 32.0], [1.56, 10.47, 31.34], [3.77, 10.48, 31.36], [7.1, 8.98, 30.77], [7.11, 0.82, 30.38], [2.98, 6.68, 29.79], [2.25, 8.88, 29.81], [2.97, 0.08, 29.18], [0.55, 10.12, 28.94], [3.98, 8.64, 28.28], [1.34, 1.39, 28.23], [2.27, 7.13, 27.65], [2.26, 9.95, 27.3], [0.57, 8.52, 26.84], [7.09, 10.72, 26.65], [0.56, 1.88, 26.01], [2.92, 8.3, 25.88], [1.56, 10.52, 25.23], [3.77, 10.41, 25.23], [7.2, 8.97, 24.77], [2.2, 4.55, 36.52], [5.4, 10.35, 35.93], [4.63, 1.57, 35.96], [5.44, 3.64, 35.31], [2.97, 2.85, 35.12], [6.42, 1.36, 34.37], [3.81, 4.99, 34.61], [4.67, 10.79, 33.84], [4.65, 2.65, 33.49], [2.96, 1.23, 32.88], [2.25, 3.41, 32.92], [2.97, 5.52, 32.25], [5.4, 1.01, 32.0], [3.98, 3.19, 31.34], [6.2, 3.19, 31.36], [2.25, 1.7, 30.77], [2.25, 4.46, 30.38], [5.4, 10.34, 29.8], [4.68, 1.6, 29.81], [5.4, 3.71, 29.16], [2.97, 2.83, 28.91], [6.42, 1.38, 28.27], [3.77, 5.01, 28.21], [4.69, 10.79, 27.67], [4.67, 2.64, 27.27], [2.97, 1.25, 26.72], [2.22, 3.46, 26.56], [3.06, 5.52, 25.93], [5.35, 0.98, 25.87], [3.97, 3.19, 25.19], [6.17, 3.08, 25.2], [2.19, 1.72, 24.43], [4.63, 8.2, 36.52], [0.54, 3.07, 35.93], [7.06, 5.21, 35.96], [0.58, 7.28, 35.31], [5.39, 6.49, 35.12], [1.57, 5.0, 34.37], [6.23, 8.63, 34.61], [7.1, 3.51, 33.84], [7.08, 6.29, 33.49], [5.39, 4.88, 32.88], [4.68, 7.05, 32.92], [5.4, 9.16, 32.25], [0.54, 4.65, 32.0], [6.41, 6.83, 31.34], [1.34, 6.84, 31.36], [4.67, 5.34, 30.77], [4.68, 8.1, 30.38], [0.55, 3.06, 29.79], [7.1, 5.23, 29.81], [0.54, 7.34, 29.19], [5.4, 6.45, 28.92], [1.58, 5.0, 28.24], [6.18, 8.66, 28.29], [7.12, 3.51, 27.64], [7.12, 6.27, 27.31], [5.42, 4.88, 26.73], [4.65, 7.07, 26.61], [5.41, 9.15, 26.12], [0.48, 4.64, 25.81], [6.46, 6.87, 25.28], [1.38, 6.79, 25.16], [5.04, 5.22, 24.44]], "relaxed_positions_A": [[7.28, 0.0, 6.68], [1.82, 1.82, 6.75], [1.82, 1.82, 9.23], [7.28, 0.0, 9.23], [0.0, 0.0, 11.81], [1.82, 1.82, 11.81], [1.82, 1.82, 14.39], [0.0, 0.0, 14.39], [0.0, 0.0, 16.96], [1.82, 1.82, 16.96], [1.81, 1.82, 19.46], [0.05, 0.03, 19.54], [7.22, 10.86, 22.24], [1.89, 1.83, 22.75], [7.28, 3.64, 6.68], [1.82, 5.46, 6.75], [1.82, 5.46, 9.23], [7.28, 3.64, 9.23], [0.0, 3.64, 11.81], [1.82, 5.46, 11.81], [1.82, 5.46, 14.39], [0.0, 3.64, 14.39], [0.0, 3.64, 16.96], [1.82, 5.46, 16.96], [1.83, 5.48, 19.56], [0.01, 3.65, 19.62], [0.02, 3.65, 22.28], [1.77, 5.43, 21.95], [7.28, 7.28, 6.68], [1.82, 9.1, 6.75], [1.82, 9.1, 9.23], [7.28, 7.28, 9.23], [0.0, 7.28, 11.81], [1.82, 9.1, 11.81], [1.82, 9.1, 14.39], [0.0, 7.28, 14.39], [0.0, 7.28, 16.96], [1.82, 9.1, 16.96], [1.83, 9.09, 19.51], [7.22, 7.23, 19.53], [0.02, 7.32, 22.08], [1.81, 9.08, 21.87], [3.64, 0.0, 6.68], [5.46, 1.82, 6.75], [5.46, 1.82, 9.23], [3.64, 0.0, 9.23], [3.64, 0.0, 11.81], [5.46, 1.82, 11.81], [5.46, 1.82, 14.39], [3.64, 0.0, 14.39], [3.64, 0.0, 16.96], [5.46, 1.82, 16.96], [5.49, 1.81, 19.54], [3.6, 0.04, 19.54], [3.74, 10.84, 22.08], [5.51, 1.83, 21.91], [3.64, 3.64, 6.68], [5.46, 5.46, 6.75], [5.46, 5.46, 9.23], [3.64, 3.64, 9.23], [3.64, 3.64, 11.81], [5.46, 5.46, 11.81], [5.46, 5.46, 14.39], [3.64, 3.64, 14.39], [3.64, 3.64, 16.96], [5.46, 5.46, 16.96], [5.44, 5.46, 19.48], [3.63, 3.63, 19.57], [3.62, 3.61, 22.16], [5.29, 5.38, 22.73], [3.64, 7.28, 6.68], [5.46, 9.1, 6.75], [5.46, 9.1, 9.23], [3.64, 7.28, 9.23], [3.64, 7.28, 11.81], [5.46, 9.1, 11.81], [5.46, 9.1, 14.39], [3.64, 7.28, 14.39], [3.64, 7.28, 16.96], [5.46, 9.1, 16.96], [5.45, 9.08, 19.52], [3.69, 7.23, 19.52], [3.51, 7.41, 22.43], [5.43, 9.08, 21.91], [7.07, 0.93, 36.58], [2.98, 6.72, 35.99], [2.21, 8.86, 36.02], [3.02, 10.93, 35.37], [0.55, 10.15, 35.18], [4.0, 8.65, 34.43], [1.39, 1.36, 34.67], [2.26, 7.16, 33.9], [2.24, 9.94, 33.55], [0.55, 8.53, 32.94], [7.12, 10.7, 32.98], [0.55, 1.89, 32.31], [2.98, 8.31, 32.06], [1.56, 10.49, 31.4], [3.78, 10.49, 31.42], [7.11, 9.0, 30.83], [7.11, 0.83, 30.44], [2.98, 6.7, 29.83], [2.25, 8.89, 29.86], [2.98, 0.1, 29.23], [0.55, 10.13, 28.97], [3.99, 8.67, 28.3], [1.36, 1.39, 28.27], [2.28, 7.15, 27.69], [2.27, 9.96, 27.34], [0.58, 8.53, 26.85], [7.1, 10.74, 26.68], [0.57, 1.88, 26.03], [2.93, 8.31, 25.9], [1.59, 10.52, 25.25], [3.79, 10.43, 25.24], [7.25, 8.95, 24.76], [2.21, 4.57, 36.58], [5.41, 10.36, 35.99], [4.64, 1.58, 36.02], [5.44, 3.65, 35.37], [2.98, 2.86, 35.18], [6.43, 1.37, 34.43], [3.82, 5.01, 34.67], [4.68, 10.81, 33.9], [4.66, 2.66, 33.55], [2.97, 1.25, 32.94], [2.26, 3.42, 32.98], [2.98, 5.54, 32.31], [5.41, 1.02, 32.06], [3.99, 3.21, 31.4], [6.21, 3.21, 31.42], [2.26, 1.71, 30.83], [2.26, 4.47, 30.44], [5.4, 10.35, 29.84], [4.68, 1.62, 29.86], [5.41, 3.72, 29.22], [2.97, 2.85, 28.94], [6.43, 1.4, 28.29], [3.78, 5.02, 28.25], [4.69, 10.81, 27.71], [4.67, 2.66, 27.31], [2.97, 1.27, 26.72], [2.23, 3.48, 26.6], [3.07, 5.52, 25.94], [5.35, 1.0, 25.9], [3.97, 3.19, 25.21], [6.17, 3.08, 25.22], [2.22, 1.72, 24.44], [4.64, 8.21, 36.58], [0.55, 3.08, 35.99], [7.06, 5.22, 36.02], [0.59, 7.29, 35.37], [5.4, 6.51, 35.18], [1.58, 5.01, 34.43], [6.24, 8.65, 34.67], [7.11, 3.52, 33.9], [7.09, 6.3, 33.55], [5.4, 4.89, 32.94], [4.69, 7.06, 32.98], [5.4, 9.18, 32.31], [0.55, 4.67, 32.06], [6.42, 6.85, 31.4], [1.35, 6.85, 31.42], [4.68, 5.36, 30.83], [4.69, 8.11, 30.44], [0.55, 3.07, 29.82], [7.11, 5.25, 29.85], [0.55, 7.36, 29.24], [5.39, 6.48, 28.95], [1.58, 5.02, 28.26], [6.2, 8.67, 28.32], [7.12, 3.53, 27.68], [7.12, 6.28, 27.34], [5.42, 4.88, 26.74], [4.66, 7.09, 26.66], [5.43, 9.16, 26.12], [0.47, 4.65, 25.82], [6.45, 6.87, 25.31], [1.38, 6.79, 25.2], [5.09, 5.21, 24.44]], "largest_force_eV_per_A": 0.01}, "run_times": ["structure search with the learned potential PET-MAD and D3 (180 atoms): 274 s on 16 vCPUs (AMD EPYC).", "r²SCAN+rVV10 potentials and edges of a bulk crystal in our DFT code (2 atoms): 6 s on 16 vCPUs (Intel Xeon).", "HSE06 band edges of a bulk crystal in our DFT code (2 atoms): 6 s on 16 vCPUs (Intel Xeon).", "r²SCAN+rVV10 relaxation of a slab in our DFT code, 3 runs (84 to 180 atoms): 48 to 396 s each on 16 vCPUs (AMD EPYC, Intel Xeon).", "r²SCAN+rVV10 single point of a slab in our DFT code (180 atoms): 361 s on 60 vCPUs (Intel Xeon).", "r²SCAN+rVV10 single point of a slab in our DFT code, 2 runs (84 to 96 atoms): 53 to 168 s each on 16 vCPUs (AMD EPYC)."]}